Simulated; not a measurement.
{"property": "nucleation of a metal on a surface: a small cluster, flat against heaped", "metal": "Sb", "atoms": 6, "substrate": "Pt(111)", "series": ["Sb clusters on Pt(111), by the number of atoms", "Clusters of 6 atoms on Pt(111), by the metal", "Clusters of 6 Sb atoms, by the substrate"], "slab": "The slab was cut from the bulk crystal, and its lowest 32 atoms are held. Its cell has 64 atoms.", "method": "Plane-wave PAW DFT, with a dipole correction, a 3×3 k-mesh and 0.15 eV of Gaussian smearing, from which the energies are extrapolated to none. r²SCAN+rVV10 (cutoff 570 eV) chose the structures. RPBE (420 eV) and PBEsol (420 eV) relaxed those again wherever they give a value, with no wider search. Each of these has its own lattice constant. In the DFT code each final energy had a search for lower electronic states with collinear spins, which doesn't try every magnetic order. There is no spin–orbit, zero-point or thermal term, and no vibrations were calculated. The free atom is in each method's lowest state, which needn't be the real atom's.", "search": "The learned potentials PET-MAD-S v1.6.0 and PET-OMat-S v1.0.0 (with D3) relaxed 260 random, grown and altered starts, and any that split or came within 4.3 Å of its periodic image was dropped. r²SCAN+rVV10 at 450 eV on a 2×2 k-mesh shifted off Γ began to relax 9 of their low structures, and went on with 5, of which 3 had the full settings. A potential also chose some of the relaxations' steps, but every structure here ends on DFT's own forces (at most 0.06 eV/Å, or 0.08 in the other relaxed methods).", "definitions": "A cluster is heaped if an atom sits on top of others, or stands over 1.2 Å above one and clearly further from the slab, so an upright one counts. Any other is called flat, and can be tilted, puckered or even three-dimensional. Either may be a saddle. One under which a bond of the slab has parted counts apart, as reacted. Reactions, alloying and defects weren't searched for. But for their difference, the energies are of the lower of flat and heaped, and a positive binding is a gain.", "known_errors": "This method missed our own marks against measurements. In r²SCAN+rVV10, dimers' binding on metals had a median error of 47% (0.09 eV; always guessing the measured median gives 34%), too strong in 6 of 14, with the right sign in 10 of 11 changes over 0.1 eV. Lone atoms' binding, nearly all on metals, had a median error of 26% (0.53 eV; always guessing the measured median gives 15%), too strong in 21 of 26, with the right sign in 48 of 62 changes over 0.1 eV. Whether the flat cluster of six is the lower gave the observed wetting in 50 of 59 pairs, and wrongly said 'wets' in 9 and 'does not wet' in 0, while guessing that metals alone are wetted gets 50. No nitride, silica or passivated face was among these. A search of twice the effort from another seed, on 25 random pairs of this sort, ended over 0.1 eV lower for 8 of 129 structures and as much higher for 1 (by at most 1.2 eV, or 11% of that one's binding against free atoms). It found 6 forms that the first hadn't, and missed 3. With a denser mesh (and a metal one layer thicker) or a wider sheet, the binding per atom of 12 clusters of four against free atoms moved by at most 0.09 eV (2%). Heaped less flat moved by at most 0.11 eV (10% of its mean size), but for one case whose new search missed the lowest heap, by 2.0 eV.", "doubts": ["Some of these results are doubtful; see the notes after them."], "energies_eV": {"heaped less flat, for the whole cluster (positive if flat is lower)": {"r²SCAN+rVV10": 4.8, "RPBE": 3.67, "PBEsol": 4.53}, "binding per atom, against lone adatoms": {"r²SCAN+rVV10": -0.55, "RPBE": -0.54, "PBEsol": -0.49}, "binding of the last atom, against a lone adatom": {"r²SCAN+rVV10": -0.89, "RPBE": -0.89, "PBEsol": -0.77}, "binding per atom, against free atoms": {"r²SCAN+rVV10": 4.49, "RPBE": 3.65, "PBEsol": 4.65}, "binding against two clusters, of 4 and 2 atoms": {"r²SCAN+rVV10": -1.06, "PBEsol": -0.96}, "binding against two clusters, of 3 and 3 atoms": {"r²SCAN+rVV10": -1.32, "PBEsol": -1.17}}, "agreement_on_the_sign": {"heaped less flat, for the whole cluster (positive if flat is lower)": "all 3 methods agree", "binding per atom, against lone adatoms": "all 3 methods agree"}, "structures_in_r²SCAN+rVV10": {"surface_cell_ang": [[11.1, 0.0], [5.55, 9.62]], "flat": {"shape": "planar", "raised_atoms": 0, "distances_between_neighbours_ang": [3.25, 3.27, 3.3, 3.42, 3.48], "each_atom's_nearest_in_the_slab_ang": ["Pt 2.55, Pt 2.56, Pt 2.68", "Pt 2.55, Pt 2.63, Pt 2.66", "Pt 2.54, Pt 2.63, Pt 2.67", "Pt 2.55, Pt 2.56, Pt 2.69", "Pt 2.53, Pt 2.56, Pt 2.75", "Pt 2.62, Pt 2.62, Pt 2.63"], "heights_over_the_clean_slab's_highest_atom_but_H_ang": [2.1, 2.13, 2.12, 2.08, 2.08, 2.22], "largest_move_of_a_slab_atom_but_H_ang": 0.24, "bader_charge_e": 3.67, "atoms'_Hirshfeld_moments_muB": [0.0, 0.0, 0.0, 0.0, 0.0, 0.0], "moment_of_the_cell_muB": 0.0, "work_function_eV": 4.3, "binding_within_the_cluster_lifted_off_and_frozen_eV": 5.45, "binding_of_that_frozen_cluster_to_the_slab_eV": 21.47, "distance_to_its_periodic_image_ang": 4.3, "atoms_from_its_middle_ang": ["Sb 3.78 -0.60 -0.02", "Sb 2.40 2.37 0.01", "Sb -0.24 -2.96 0.00", "Sb -3.52 -2.62 -0.04", "Sb -1.93 3.37 -0.04", "Sb -0.50 0.45 0.10"], "nearest_slab_atoms_ang": ["Pt -3.33 3.72 -2.12", "Pt 1.01 -3.57 -2.13", "Pt 2.32 3.77 -2.11", "Pt 5.17 -1.17 -2.08", "Pt -4.70 -3.55 -2.10", "Pt -0.43 3.71 -2.08", "Pt -3.23 -1.03 -2.03", "Pt 2.31 -1.16 -2.05", "Pt -0.46 -1.16 -1.97", "Pt -1.92 1.35 -1.91", "Pt -1.89 -3.57 -1.96", "Pt 0.94 1.29 -1.93", "Pt 3.79 1.28 -1.94", "Pt -1.84 6.06 -2.07"]}, "heaped": {"shape": "three-dimensional", "raised_atoms": 2, "distances_between_neighbours_ang": [2.55, 3.37, 3.41, 3.42, 3.42, 3.44, 3.45], "each_atom's_nearest_in_the_slab_ang": ["Pt 2.54, Pt 2.57, Pt 2.69", "Pt 3.92", "Pt 2.55, Pt 2.58, Pt 2.67", "Pt 2.55, Pt 2.58, Pt 2.67", "Pt 2.54, Pt 2.57, Pt 2.69", "Pt 6.34"], "heights_over_the_clean_slab's_highest_atom_but_H_ang": [2.08, 3.82, 2.1, 2.1, 2.08, 6.37], "largest_move_of_a_slab_atom_but_H_ang": 0.26, "bader_charge_e": 2.63, "atoms'_Hirshfeld_moments_muB": [0.0, -0.2, 0.0, 0.0, 0.0, 0.5], "moment_of_the_cell_muB": 4.8, "work_function_eV": 4.65, "binding_within_the_cluster_lifted_off_and_frozen_eV": 6.27, "binding_of_that_frozen_cluster_to_the_slab_eV": 15.86, "distance_to_its_periodic_image_ang": 5.2, "atoms_from_its_middle_ang": ["Sb 1.70 2.42 -1.01", "Sb 0.00 -0.01 0.73", "Sb 1.67 -2.43 -0.99", "Sb -1.69 -2.43 -0.99", "Sb -1.72 2.42 -1.01", "Sb 0.04 0.02 3.28"], "nearest_slab_atoms_ang": ["Pt -2.89 1.46 -3.05", "Pt 2.87 1.46 -3.05", "Pt -2.88 -3.32 -3.07", "Pt 2.86 -3.32 -3.07", "Pt -1.40 3.99 -3.03", "Pt 1.38 3.99 -3.03", "Pt -1.43 -0.85 -3.01", "Pt 1.40 -0.85 -3.01", "Pt -0.01 -3.35 -2.84", "Pt -0.01 1.52 -2.88"]}}, "lone_adatom": {"binding_against_the_free_atom_eV": {"r²SCAN+rVV10": 5.04, "RPBE": 4.19, "PBEsol": 5.14}, "in_r²SCAN+rVV10": {"each_atom's_nearest_in_the_slab_ang": ["Pt 2.56, Pt 2.56, Pt 2.56"], "heights_over_the_clean_slab's_highest_atom_but_H_ang": [2.02], "largest_move_of_a_slab_atom_but_H_ang": 0.14, "bader_charge_e": 0.8, "atoms'_Hirshfeld_moments_muB": [0.0], "moment_of_the_cell_muB": 0.0, "work_function_eV": 5.31}}, "free_atom's_unpaired_electrons": {"r²SCAN+rVV10": 3.0, "RPBE": 3.0, "PBEsol": 3.0}, "clean_slab_in_r²SCAN+rVV10": {"work_function_eV": 5.83}, "other_runs": "Those of the lone adatom, the clean slab and the other references are in this pair's record of two atoms, and each smaller cluster's in its own.", "notes_on_the_results": {"doubts": ["With 3, 4, 5 and 6 Sb a learned potential gave a lower structure that came too near its periodic image, such as an endless chain, so a larger cell may hold a lower and longer shape.", "The program questioned the state or energy of the lone adatom in r²SCAN+rVV10 (unconfirmed_nonmagnetic_state), the heaped cluster of 5 in r²SCAN+rVV10 (unconfirmed_nonmagnetic_state), the flat cluster in r²SCAN+rVV10 (unconfirmed_nonmagnetic_state), the heaped cluster in r²SCAN+rVV10 (unconfirmed_state) and the clean slab in r²SCAN+rVV10 (unconfirmed_nonmagnetic_state)."]}, "run_times": ["search for a cluster's structures on the learned potential PET-MAD-S v1.6.0 (70 atoms): 485 s on 8 vCPUs (Intel Xeon).", "search for a cluster's structures on the learned potential PET-OMat-S v1.0.0 (70 atoms): 407 s on 8 vCPUs (Intel Xeon).", "r²SCAN+rVV10 points of a first look at a cluster (first steps chosen on PET-MAD-S v1.6.0, corrected to them), in the DFT code, 5 runs (70 atoms): 18 to 20 s each on one H100.", "r²SCAN+rVV10 points of a first look at a cluster (first steps chosen on PET-OMat-S v1.0.0, corrected to them), in the DFT code, 4 runs (70 atoms): 20 to 25 s each on one H100.", "r²SCAN+rVV10 points that relax a cluster (first steps chosen on PET-MAD-S v1.6.0, corrected to them), in the DFT code (70 atoms): 38 s on one H100.", "r²SCAN+rVV10 points that relax a cluster, with the search for lower states (first steps chosen on PET-OMat-S v1.0.0, corrected to them), in the DFT code, 2 runs (70 atoms): 73 to 94 s each on one H100.", "r²SCAN+rVV10 points that relax a cluster, with the search for lower states (first steps chosen on PET-MAD-S v1.6.0, corrected to them), in the DFT code (70 atoms): 182 s on one H100.", "RPBE points that relax a cluster, with the search for lower states (first steps chosen on PET-OMat-S v1.0.0, corrected to them), in the DFT code (70 atoms): 30 s on one H100.", "PBEsol points that relax a cluster, with the search for lower states (first steps chosen on PET-OMat-S v1.0.0, corrected to them), in the DFT code (70 atoms): 38 s on one H100.", "r²SCAN+rVV10 single points of a cluster lifted off its slab, with the search for lower states, in the DFT code, 2 runs (6 atoms): 13 to 15 s each on one H100.", "RPBE points that relax a cluster, with the search for lower states (first steps chosen on PET-MAD-S v1.6.0, corrected to them), in the DFT code (70 atoms): 37 s on one H100.", "PBEsol points that relax a cluster, with the search for lower states (first steps chosen on PET-MAD-S v1.6.0, corrected to them), in the DFT code (70 atoms): 36 s on one H100."]}